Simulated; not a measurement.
{"film": "amorphous In–Si–Zn oxide (In:Si:Zn = 3:1:2)", "defect": "an oxygen vacancy", "series": "Oxygen vacancies in amorphous In–Si–Zn oxide (In:Si:Zn = 3:1:2), from site to site", "method": "Plane-wave PAW DFT in our DFT code, at the one k-point (¼, ¼, ¼) and at the film's own fixed lattice. r²SCAN found the structures, with the middle of a smooth cutoff at 330 eV in the searches and then at 540 eV. HSE06, DD-PBE0 and HISS are single points at those structures, at 510 eV. DD-PBE0 has 1/ε∞ = 0.282 of exact exchange, by the film's calculated ε∞, and HISS is a double range-separated hybrid. An even number of electrons was relaxed without spin, and then tested for a lower magnetic state in r²SCAN, but in the hybrids only at saddles with a narrow gap. \"HSE06, relaxed\" is no single point, but has each structure converged again in HSE06. At each charge DFT relaxed starting structures about the site, and for a full shell that stayed there a learned potential proposed more. The lowest form at the site was taken, which needn't be the lowest in the cell. Where hops were searched, it then settled, step by step, into any lower minimum that it reaches with its electrons kept, either over less than 0.2 eV or, if that minimum is no hop away, by a way no higher than its lowest hop. Values are for the settled form unless they say otherwise. A vacancy lies at that O site of the perfect film which is left over when all O are matched to those by the least movement, so it can move while trapped electrons stay on some of the same metals. An ionised one often settles at another site, and its main level then includes that move. Annealing, which wasn't done, would let an ionised one find lower sites and the glass close up further about it, and so raise its levels. Where no other start held two electrons, some moved metals or an O by 1 to 3 Å to make room for them, and how fast such a form arises is unknown. A hop moves an O or H by over 1.5 Å to another site, or changes what an H is bonded to. It keeps any trapped electrons at every minimum and saddle on its way, and in r²SCAN has a barrier back of at least 0.15 eV. Its barrier is r²SCAN's highest saddle over the start, with no zero-point energy or correction for images. Where it has several, those within 0.1 eV of that one were tested too, and some lower ones, as where its prefactor is large. Its rate adds the waiting time over any of them that lengthens the wait by a quarter or more in some method. An untested one may still be the slowest. A rate is along that one way, and counts no time in any minimum but the start. A hop's end may fall further. A single hop may be undone, so these aren't the activation energies of diffusion. Climbing-image nudged elastic bands (NEBs) ran towards the likeliest neighbouring minima. A saddle was sought at each hump, and any that converged was relaxed down both sides, until saddles, or NEBs with no hump, joined the two ends, or a few rounds had run. The lowest hops found are given, with each sort of end in turn. Rates are from harmonic transition-state theory with quantum modes and no thermal expansion, times Skodje and Truhlar's tunnelling factor for a parabolic barrier. A prefactor is one saddle's rate divided by exp(−barrier/kT), so it includes the zero-point energy, which the barrier leaves out. Every method's rate has r²SCAN's prefactor, in which any other mode within 15 cm⁻¹ of zero counts as 15. The modes are the whole cell's, at the lower cutoff. Structures and charges are r²SCAN's. A metal counts as bonded to O and to H within 2.65 and 2.45 Å for In, 2.15 and 1.95 Å for Si and 2.5 and 2.25 Å for Zn. A bond to O is broken or made if it passes that by 0.15 Å on both sides. Coordinates are in Å from the O, the vacant site, the H or the middle of two H.", "film's_making": "The film is modelled by 6 cubic and periodic cells of 145 atoms, with no surface and no hydrogen of their own. They're fully oxidised (In at +3, Si at +4, Zn at +2), so no cation dopes them, and they have no carriers. A learned potential cooled each from a melt, at 30 K/ps from 1,900 to 700 K, at no pressure. Its cations began mixed at random, and cells so small can't show whether they would separate. r²SCAN relaxed the cells to zero pressure, though a cube keeps a shear stress, mostly of 1 to 2 GPa, and aged them: it put a vacancy (neutral, and +2) or a proton at each O, or a hydride beside each metal atom, relaxed, undid that and relaxed again, and kept forms that were over 0.04 eV lower with no O–O or metal–metal bond. A wider search can still find lower ones. A sputtered or ALD film isn't made so, and its structure may differ.", "known_errors": "A random sample of defects was repeated, across some tens of amorphous oxides of In or Sn with various other cations. At the same structures, 55 r²SCAN barriers differed in VASP by 0.04 eV (root mean square; 5% of their mean). Against the RPA at the same structures, 227 barriers differed by 14% of their mean in r²SCAN, 8% in HSE06, 7% in DD-PBE0 and 18% in HISS (root mean squares). On average r²SCAN's were 7% lower, and HISS's 7% higher. The following tests are of the same methods in amorphous In–Ga–Zn oxides, and not in this film. At 34 sites r²SCAN's search was repeated with twice the effort and another seed. Of their 50 lowest barriers, 37 stayed within 0.05 eV. The rest moved by a median of 24%, and three several-fold, mostly as the defect began in another form. At the full cutoff and with opposite finite differences, 12 hops' r²SCAN prefactors moved by 0.08 of a decade (root mean square; 20%), but the harmonic approximation itself wasn't tested. Converged again in cells eight times as large, in r²SCAN at the lower cutoff, 61 barriers moved by 0.10 eV (root mean square; 12% of their mean), and most where the defect rearranges the film widely. Nine more had saddles whose filled level lay over r²SCAN's conduction edge or within 0.3 eV of it, and at least four of those ionised. Even with their electrons kept at the defect, the nine fell by 25% on average (17% in HSE06 at those structures), and two by over 75%. ", "lab_check": "Nothing that this method gives for defects in this film has been checked against measurements. Against six measured amorphous oxides with Sn or Mg, HSE06's gaps were on average 31% too narrow, and HISS's and DD-PBE0's 12 and 15% off (root mean squares). What follows is of the same method in oxides of In, Ga and Zn alone. We found no measured barrier or rate that is known to be this defect's, so these values are unchecked. Models of films' anneals and transistors' drift that were built on like calculations have missed their tests against measurements.", "cell": {"atoms": "In30 Si10 Zn20 O85", "side_Å": 12.19, "film's_density_g/cm³": 5.81}, "site": "cell 4, site 87 (In4), an O that was chosen at random, apart from its cell's others", "charges": [{"charge": "+2", "start": {"vacant_O_site_in_the_perfect_film,_which_isn't_the_chosen_one": {"its_metals_(and_how_many_O_each_has)": "Zn at 1.97 Å (4 O), In at 2.14 Å (5 O), In at 2.19 Å (6 O), In at 2.32 Å (6 O)", "Bader_charge_e": -1.28, "electron's_potential_energy_over_the_mean_at_O_eV": 0.32}}, "search": "10 relaxations at neighbouring places, 15 NEBs and 14 saddles", "hops": [{"hop": "the vacancy moves", "saddles_on_the_way": 3, "at_the_highest": "a rearrangement on the way", "film's_change": {"furthest_move": "O by 1.71 Å", "move_over_0.5_Å": "13 O, 1 Zn and 3 In", "bonds_broken": "6 In–O and 4 Zn–O", "bonds_made": "7 In–O and 3 Zn–O"}, "saddle": {"its_unstable_mode_moves_most": "O", "moving_O's_metals": "In at 2.09 Å (5 O), In at 2.10 Å (5 O)", "atoms_within_3.5_Å_of_the_moving_O_xyz": "O 0.00 0.00 0.00; In 1.91 -0.80 0.25; In -1.78 -1.01 -0.47; Zn 0.33 0.84 2.52; O -0.27 2.68 0.43; O -2.16 -0.67 1.63; In -0.95 2.19 -1.58; O -2.61 1.09 -0.67; O 1.10 -2.39 1.25; In -2.23 1.62 1.34; O 2.95 0.90 -0.45; O 1.09 2.10 -2.05; In 1.82 2.57 0.21; O 2.26 -1.28 -1.82; O 2.11 1.38 2.10", "imaginary_wavenumber_cm⁻¹": 105}, "end": {"metals_about_the_emptied_site": "In3Zn"}, "end_over_the_start_eV": {"r²SCAN": 0.79, "HSE06": 0.94, "DD-PBE0": 0.94, "HISS": 0.97, "HSE06, relaxed": 0.94}, "barrier_eV": {"r²SCAN": 0.96, "HSE06": 1.1, "DD-PBE0": 1.1, "HISS": 1.13, "HSE06, relaxed": 1.1}, "barrier's_range_across_methods": {"eV": 0.17, "percent_of_their_mean": 16}, "zero-point_change_eV": -0.01, "rates": {"100 °C": {"prefactor_THz": 6.9, "log10_of_the_rate_per_second": {"r²SCAN": -0.1, "HSE06": -2.0, "DD-PBE0": -2.0, "HISS": -2.4, "HSE06, relaxed": -2.0}, "range_in_decades": 2.3}, "250 °C": {"prefactor_THz": 6.8, "log10_of_the_rate_per_second": {"r²SCAN": 3.6, "HSE06": 2.3, "DD-PBE0": 2.2, "HISS": 1.9, "HSE06, relaxed": 2.3}, "range_in_decades": 1.7}, "400 °C": {"prefactor_THz": 6.7, "log10_of_the_rate_per_second": {"r²SCAN": 5.6, "HSE06": 4.6, "DD-PBE0": 4.6, "HISS": 4.4, "HSE06, relaxed": 4.6}, "range_in_decades": 1.3}}}, {"hop": "the vacancy moves", "saddles_on_the_way": 5, "at_the_highest": "a rearrangement on the way", "film's_change": {"furthest_move": "O by 1.90 Å", "move_over_0.5_Å": "11 O, 1 Si and 2 In", "bonds_broken": "6 In–O, 1 Si–O and 1 Zn–O", "bonds_made": "7 In–O, 1 Si–O and 2 Zn–O"}, "saddle": {"its_unstable_mode_moves_most": "O", "moving_O's_metals": "Zn at 1.89 Å (4 O), In at 2.08 Å (5 O)", "atoms_within_3.5_Å_of_the_moving_O_xyz": "O 0.00 0.00 0.00; Zn -1.61 -0.05 0.99; In -0.28 1.35 -1.55; Si 1.27 0.27 1.73; O -0.22 0.20 2.52; O 2.40 -0.51 0.78; O 0.49 -0.31 -2.70; In -0.77 -1.82 -2.02; O 1.66 1.85 1.40; Zn 2.21 -0.70 -1.83; O -2.44 1.19 -1.64; O -0.70 3.15 -0.36; O -2.18 -1.75 1.68; O 1.93 -2.53 -1.14", "imaginary_wavenumber_cm⁻¹": 205}, "end": {"metals_about_the_emptied_site": "InSiZn"}, "end_over_the_start_eV": {"r²SCAN": 1.23, "HSE06": 1.34, "DD-PBE0": 1.35, "HISS": 1.49, "HSE06, relaxed": 1.33}, "barrier_eV": {"r²SCAN": 2.04, "HSE06": 2.17, "DD-PBE0": 2.22, "HISS": 2.44, "HSE06, relaxed": 2.14}, "barrier's_range_across_methods": {"eV": 0.41, "percent_of_their_mean": 18}, "zero-point_change_eV": -0.08, "rates": {"100 °C": {"prefactor_THz": 190.0, "log10_of_the_rate_per_second": {"r²SCAN": -13.2, "HSE06": -15.0, "DD-PBE0": -15.7, "HISS": -18.7, "HSE06, relaxed": -14.7}, "range_in_decades": 5.5}, "250 °C": {"prefactor_THz": 130.0, "log10_of_the_rate_per_second": {"r²SCAN": -5.5, "HSE06": -6.7, "DD-PBE0": -7.2, "HISS": -9.4, "HSE06, relaxed": -6.5}, "range_in_decades": 3.9}, "400 °C": {"prefactor_THz": 110.0, "log10_of_the_rate_per_second": {"r²SCAN": -1.2, "HSE06": -2.2, "DD-PBE0": -2.5, "HISS": -4.2, "HSE06, relaxed": -2.0}, "range_in_decades": 3.0}}}, {"hop": "the vacancy moves", "saddles_on_the_way": 3, "film's_change": {"furthest_move": "O by 2.91 Å", "move_over_0.5_Å": "15 O, 1 Zn and 1 In", "bonds_broken": "7 In–O and 7 Zn–O", "bonds_made": "10 In–O and 5 Zn–O"}, "saddle": {"its_unstable_mode_moves_most": "O", "moving_O's_metals": "In at 1.95 Å (5 O), In at 2.06 Å (6 O)", "atoms_within_3.5_Å_of_the_moving_O_xyz": "O 0.00 0.00 0.00; In -1.51 1.19 0.33; In 1.98 -0.48 0.31; O 1.78 1.64 -1.45; O -1.29 -2.45 0.69; O 1.59 -2.40 -0.50; O -2.99 -0.65 -0.52; O 1.62 -1.68 2.19; O -0.63 2.61 1.82; In -0.32 -2.10 2.52; O 2.81 1.12 1.36; In 0.54 0.67 -3.26", "imaginary_wavenumber_cm⁻¹": 128}, "end": {"metals_about_the_emptied_site": "In2Zn2"}, "end_over_the_start_eV": {"r²SCAN": 0.46, "HSE06": 0.48, "DD-PBE0": 0.46, "HISS": 0.43, "HSE06, relaxed": 0.47}, "barrier_eV": {"r²SCAN": 2.23, "HSE06": 2.29, "DD-PBE0": 2.28, "HISS": 2.3, "HSE06, relaxed": 2.27}, "barrier's_range_across_methods": {"eV": 0.06, "percent_of_their_mean": 3}, "zero-point_change_eV": 0.0, "rates": {"100 °C": {"prefactor_THz": 3.4, "log10_of_the_rate_per_second": {"r²SCAN": -17.7, "HSE06": -18.4, "DD-PBE0": -18.3, "HISS": -18.5, "HSE06, relaxed": -18.1}, "range_in_decades": 0.9}, "250 °C": {"prefactor_THz": 3.7, "log10_of_the_rate_per_second": {"r²SCAN": -9.0, "HSE06": -9.5, "DD-PBE0": -9.4, "HISS": -9.6, "HSE06, relaxed": -9.3}, "range_in_decades": 0.6}, "400 °C": {"prefactor_THz": 3.9, "log10_of_the_rate_per_second": {"r²SCAN": -4.1, "HSE06": -4.6, "DD-PBE0": -4.5, "HISS": -4.6, "HSE06, relaxed": -4.4}, "range_in_decades": 0.5}}}]}, {"charge": "0", "start": {"vacant_O_site_in_the_perfect_film": {"its_metals_(and_how_many_O_each_has)": "In at 2.06 Å (5 O), In at 2.09 Å (5 O), In at 2.28 Å (6 O), In at 2.43 Å (6 O)", "Bader_charge_e": -1.29, "electron's_potential_energy_over_the_mean_at_O_eV": -0.24}, "trapped_electrons": {"of_the_highest_filled_level": "In with 3 O has 20% (and gains 0.72 e), In with 4 O has 13% (and gains 0.41 e)", "closest_of_those_metals": "In–In at 2.83 Å, against 3.67 in the perfect film"}}, "search": "15 relaxations at neighbouring places, 13 NEBs and 20 saddles", "ionising": "It can give electrons to the conduction band. In r²SCAN the lowest such way found has its top 0.60 eV over the start. That is only an upper bound, and has no rate, since the band lies well over its true edge at this k-point.", "hops": "None with a converged saddle and its electrons trapped all the way was found within about 3.5 eV, which doesn't show that there is none.", "notes": ["The search went on past any minimum in which its electrons stayed on the same two metals, or in the same lone pair of a Sn, Sb or Ge, and counted that as its own site."]}], "note_on_the_runs": "A run of rough relaxations has up to four, with the time of all and the steps of the longest.", "run_times": ["rough r²SCAN relaxations of a search, in our DFT code, 7 runs (144 atoms): 210 to 1,292 s each on 4 vCPUs (AMD EPYC, Intel Xeon).", "rough r²SCAN bands, with their saddles and descents, in our DFT code, 28 runs (144 atoms): 147 to 4,082 s each on 4 vCPUs (AMD EPYC, Intel Xeon).", "r²SCAN saddle search and single point, in our DFT code, 4 runs (144 atoms): 174 to 563 s each on 8 vCPUs (AMD EPYC, Intel Xeon).", "single points in HSE06, DD-PBE0, HISS, with the search for lower states, in our DFT code, 6 runs (144 atoms): 404 to 691 s each on 16 vCPUs (AMD EPYC, Intel Xeon).", "HSE06 saddle search and single point, in our DFT code, 3 runs (144 atoms): 419 to 1,434 s each on 16 vCPUs (AMD EPYC).", "r²SCAN relaxation and single point, in our DFT code, 3 runs (144 atoms): 218 to 296 s each on 8 vCPUs (Intel Xeon).", "HSE06 relaxation and single point, in our DFT code, 3 runs (144 atoms): 261 to 271 s each on 16 vCPUs (AMD EPYC).", "the whole cell's rough r²SCAN force constants, by finite differences, in our DFT code, 4 runs (144 atoms): 117 to 150 s each on one H100."]}